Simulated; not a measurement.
{"material": "Pnma Ca₃AsN(100) on Fm-3m KI(110)", "family": "junctions of semiconductors and insulators", "design": {"substrate": "KI", "film": "Ca3AsN", "fit": 1}, "method": "One abrupt interface between two stoichiometric slabs in vacuum, at 0 K, with the film strained to the substrate. Indices are on the axes of each space group's standard setting. Each crystal was relaxed beforehand in r²SCAN+rVV10 in VASP. The learned potential PET-MAD ranked its faces and endings, and with D3 chose the arrangement, and but for magnetic metals and some other magnets set the film's thinning and inner displacements and each slab's far face, which DFT holds as they are. r²SCAN+rVV10 in our DFT code (PAW, 480 eV, dipole correction) relaxed up to 6 Å on each side of the interface, and the same atoms of each slab alone, for up to three pairs of endings. The values are those of the pair with the highest work of separation less the cost of its two cuts, which is the potential's less what the bare slabs gain in DFT. Band edges are those of the unstrained bulk crystals in HSE06, plus any spin–orbit shift from r²SCAN in VASP, lined up by the atoms' potentials in each slab's middle, and followed to the interface along any field there.", "check_against_measurements": {"summary": "The valence offsets were compared with published measurements on 103 pairs, whatever face was measured, and the conduction offsets on 40, many of them derived from measured gaps. They were 0.91 and 0.93 eV off (root mean square). Half of the valence offsets were within 0.38 eV, but 19 missed by over 1 eV, and the worst by 3.9 eV. Sorted afterwards, those with a face that is said to be made neutral by a partly filled plane, or with a warning of a field, did no better than predicting no change, and those with a gap of over 6 eV were about 1.2 eV off. The work and the dipole are unchecked. About a fifth of the library was added after this comparison: most of its magnets, ordered alloys and semimetals, every crystal of over 24 atoms, and those with Pr, Nd or a noble gas.", "properties": {"valence offset": {"bar": "missed, with a mean error in a change of 0.92 eV, against a bar of 0.35 and 1.76 for predicting no change", "least_change_taken_as_resolved": "0.95 eV"}, "conduction offset": {"bar": "missed, with a mean error in a change of 0.70 eV, against a bar of 0.35 and 1.42 for predicting no change", "least_change_taken_as_resolved": "0.95 eV"}}}, "known_limit": "Our DFT code often warns that a k-mesh, which is shifted off Γ, lacks the crystal's symmetry. For 107 bulk crystals with that warning, the HSE06 gaps were within 0.1 eV of VASP's. Its effect on the slabs is untested.", "warnings": ["Nothing tests how far the two crystals would react in time, or whether this interface could be grown. Other faces, endings or oxygen contents can give very different values."], "substrate": {"formula": "KI", "space_group": "Fm-3m", "lattice_lengths_A": [7.013, 7.013, 7.013], "face": "(110)", "cells_in_the_ending": 1, "outer_planes_before_relaxing": "KI, KI at 2.5 Å", "on_the_relaxed_bare_face": "each element's outermost atom lies at a depth of 0.0 Å for I and 0.1 Å for K", "hse06_gap_eV": 4.71, "r2scan_rvv10_gap_without_spin_orbit_coupling_eV": 4.57, "spin_orbit_coupling_included": true, "bare_ionisation_energy_eV": 5.93, "bare_electron_affinity_eV": 1.22}, "film": {"formula": "Ca3AsN", "space_group": "Pnma", "lattice_lengths_A": [6.69, 9.496, 6.699], "face": "(100)", "cells_in_the_ending": 1, "outer_planes_before_relaxing": "Ca₂, Ca₂As₂N₂ at 1.5 Å, Ca₂ at 2.9 Å", "on_the_relaxed_bare_face": "each element's outermost atom lies at a depth of 0.0 Å for Ca, 1.2 Å for As and 1.3 Å for N", "note": "The lattice lengths are the unstrained crystal's, and the bare levels the strained film's.", "hse06_gap_eV": 1.63, "r2scan_rvv10_gap_without_spin_orbit_coupling_eV": 1.2, "spin_orbit_coupling_included": true, "bare_ionisation_energy_eV": 2.58, "bare_electron_affinity_eV": 0.95}, "fit": "1 cell of Ca₃AsN(100) on 2 of KI(110), with [001] along [001], in 69.6 Å² and 102 atoms; the film is strained by +4.7% and +4.4% in the plane and −2.1% along its normal", "values": {"valence_offset_eV": 3.83, "conduction_offset_eV": 0.75, "work_of_separation_J_per_m2": 0.62, "shortest_distance_across_A": 3.31, "interface_dipole_eV": 0.48, "alignment": "staggered (type II), with the lower conduction edge in KI and the higher valence edge in Ca₃AsN"}, "standard_errors": {}, "definitions": {"valence_offset_eV": "The film's valence edge less the substrate's.", "conduction_offset_eV": "The film's conduction edge less the substrate's.", "work_of_separation_J_per_m2": "The energy to part the interface into two relaxed slabs, with the film still strained.", "shortest_distance_across_A": "The shortest distance between an atom of the substrate and one of the film.", "interface_dipole_eV": "How far joining raises the film's levels against the substrate's, from where a common vacuum level puts them."}, "search": ["the learned potential PET-MAD, with D3's dispersion, relaxed 32 placings of 2 pairs of endings, and has a work of separation of 0.70 J/m² for this one", "KI ends, before relaxing and in one cell of its face, in KI, KI at 2.5 Å", "Ca₃AsN ends, before relaxing and in one cell of its face, in Ca₂, Ca₂As₂N₂ at 1.5 Å, Ca₂ at 2.9 Å"], "other_endings": ["in the same DFT with Ca₃AsN ending in Ca, Ca at 0.4 Å, Ca₂As₂N₂ at 1.9 Å (the cut goes through a plane of Ca₂, and leaves it partly filled, with Ca), which ranks 0.10 J/m² behind: valence offset +3.31 eV, conduction offset +0.23 eV, dipole +0.08 eV and work of separation 0.63 J/m², with a bare ionisation energy of 2.69 eV for Ca₃AsN and N–K nearest across (its joined cell's furthest atom, of K, moved 2.98 Å; less sure, for a rearranged joined cell)"], "bonding": "shortest distance across 3.31 Å (As–K, the film's atom first); contacts within 1.17 times their covalent radii and 0.7 Å of both atoms' shortest: As–K 2.9 per nm² at 3.31–3.33 Å, Ca–I 5.8 per nm² at 3.36–3.38 Å", "structure": {"cell_A": [[0.0, 7.013, 0.0], [-9.918, 0.0, 0.0], [0.0, 0.0, 56.0]], "symbols": "K I K I K I K I K I K I K I K I K I K I K I K I K I K I K I K I Ca Ca As Ca N N Ca As Ca Ca Ca Ca As Ca N N Ca As Ca Ca Ca Ca As Ca N N Ca As Ca Ca Ca Ca As Ca N N Ca As Ca Ca Ca Ca As Ca N N Ca As Ca Ca Ca Ca As Ca N N Ca As Ca Ca Ca Ca As Ca N N Ca As Ca Ca", "substrate_atoms": 32, "positions_from_the_learned_potential_A": [[-2.48, 3.5, 7.52], [-2.48, 0.0, 7.41], [-4.96, 0.0, 9.83], [-4.96, 3.51, 9.87], [-2.48, 3.51, 12.35], [-2.48, 0.0, 12.35], [-4.96, 0.0, 14.83], [-4.96, 3.51, 14.83], [-2.48, 3.51, 17.31], [-2.48, 0.0, 17.31], [-4.96, 0.0, 19.79], [-4.96, 3.51, 19.79], [-2.47, 3.53, 22.1], [-2.47, 0.02, 22.45], [-4.95, 0.16, 24.9], [-4.95, 3.57, 24.61], [-7.44, 3.5, 7.52], [-7.43, 0.0, 7.41], [-9.91, 0.0, 9.83], [-0.0, 3.51, 9.87], [-7.44, 3.51, 12.35], [-7.44, 0.0, 12.35], [-9.92, 0.0, 14.83], [0.0, 3.51, 14.83], [-7.44, 3.51, 17.31], [-7.44, 0.0, 17.31], [-9.92, 0.0, 19.79], [-9.92, 3.51, 19.79], [-7.43, 3.5, 22.11], [-7.44, 7.01, 22.45], [-9.91, 0.23, 24.94], [-9.91, 3.62, 24.58], [-2.45, 0.99, 48.59], [-7.46, 0.99, 48.59], [-4.95, 6.74, 47.36], [-9.91, 3.03, 47.2], [-2.45, 2.8, 47.31], [-7.45, 2.8, 47.31], [-4.95, 2.82, 47.12], [-9.91, 6.71, 47.3], [-2.55, 5.05, 46.32], [-7.35, 5.05, 46.32], [-2.34, 1.4, 45.44], [-7.56, 1.4, 45.44], [-4.95, 2.75, 44.1], [-9.9, 6.07, 44.19], [-2.46, 6.31, 44.21], [-7.44, 6.3, 44.21], [-4.94, 6.53, 44.18], [-9.91, 2.86, 44.05], [-2.66, 4.33, 42.8], [-7.23, 4.33, 42.8], [-2.27, 0.82, 42.36], [-7.62, 0.82, 42.36], [-4.95, 6.32, 41.0], [-9.9, 3.07, 40.96], [-2.47, 2.81, 40.94], [-7.43, 2.81, 40.94], [-4.94, 2.54, 40.93], [-9.91, 6.3, 40.88], [-2.66, 4.79, 39.52], [-7.23, 4.79, 39.53], [-2.27, 1.29, 39.09], [-7.62, 1.29, 39.09], [-4.95, 2.8, 37.73], [-9.9, 6.04, 37.69], [-2.47, 6.31, 37.67], [-7.43, 6.31, 37.67], [-4.94, 6.58, 37.65], [-9.91, 2.81, 37.6], [-2.66, 4.33, 36.25], [-7.23, 4.33, 36.25], [-2.27, 0.82, 35.82], [-7.62, 0.82, 35.81], [-4.95, 6.32, 34.46], [-9.9, 3.07, 34.42], [-2.47, 2.81, 34.4], [-7.43, 2.81, 34.4], [-4.94, 2.54, 34.38], [-9.91, 6.3, 34.33], [-2.66, 4.79, 32.98], [-7.23, 4.79, 32.98], [-2.27, 1.29, 32.54], [-7.62, 1.29, 32.54], [-4.95, 2.79, 31.29], [-9.9, 6.11, 31.16], [-2.48, 6.32, 31.14], [-7.41, 6.31, 31.14], [-4.95, 6.54, 31.16], [-9.91, 2.9, 31.27], [-2.59, 4.22, 29.89], [-7.31, 4.21, 29.89], [-2.41, 0.53, 29.02], [-7.48, 0.52, 29.01], [-4.95, 5.97, 28.05], [-9.91, 2.76, 28.25], [-2.48, 2.74, 28.06], [-7.42, 2.74, 28.06], [-4.95, 2.59, 28.15], [-9.91, 5.93, 28.03], [-2.47, 4.43, 26.66], [-7.43, 4.43, 26.66]], "relaxed_positions_A": [[-2.48, 3.5, 7.52], [-2.48, 0.0, 7.41], [-4.96, 0.0, 9.83], [-4.96, 3.51, 9.87], [-2.48, 3.51, 12.35], [-2.48, 0.0, 12.35], [-4.96, 0.0, 14.83], [-4.96, 3.51, 14.83], [-2.48, 3.51, 17.31], [-2.48, 0.0, 17.31], [-4.96, 0.0, 19.79], [-4.96, 3.51, 19.79], [-2.48, 3.52, 22.16], [-2.47, 0.01, 22.35], [-4.95, 0.19, 24.92], [-4.95, 3.6, 24.56], [-7.44, 3.5, 7.52], [-7.43, 0.0, 7.41], [-9.91, 0.0, 9.83], [-0.0, 3.51, 9.87], [-7.44, 3.51, 12.35], [-7.44, 0.0, 12.35], [-9.92, 0.0, 14.83], [0.0, 3.51, 14.83], [-7.44, 3.51, 17.31], [-7.44, 0.0, 17.31], [-9.92, 0.0, 19.79], [-9.92, 3.51, 19.79], [-7.44, 3.51, 22.17], [-7.44, 7.02, 22.35], [-9.91, 0.24, 24.97], [-9.91, 3.64, 24.54], [-2.45, 0.99, 48.62], [-7.46, 0.99, 48.62], [-4.95, 6.74, 47.4], [-9.91, 3.03, 47.23], [-2.46, 2.79, 47.35], [-7.45, 2.79, 47.35], [-4.95, 2.82, 47.16], [-9.91, 6.7, 47.33], [-2.55, 5.04, 46.36], [-7.35, 5.04, 46.36], [-2.34, 1.4, 45.47], [-7.57, 1.4, 45.47], [-4.95, 2.74, 44.13], [-9.91, 6.06, 44.22], [-2.46, 6.3, 44.25], [-7.44, 6.3, 44.25], [-4.95, 6.53, 44.22], [-9.91, 2.85, 44.09], [-2.67, 4.33, 42.83], [-7.24, 4.32, 42.84], [-2.28, 0.82, 42.4], [-7.62, 0.82, 42.4], [-4.95, 6.32, 41.04], [-9.91, 3.07, 41.0], [-2.47, 2.8, 40.98], [-7.43, 2.8, 40.98], [-4.95, 2.53, 40.96], [-9.91, 6.3, 40.91], [-2.66, 4.79, 39.56], [-7.24, 4.79, 39.56], [-2.28, 1.28, 39.13], [-7.62, 1.28, 39.12], [-4.96, 2.79, 37.77], [-9.91, 6.04, 37.72], [-2.47, 6.31, 37.71], [-7.43, 6.31, 37.71], [-4.95, 6.58, 37.69], [-9.91, 2.81, 37.64], [-2.67, 4.33, 36.29], [-7.24, 4.32, 36.29], [-2.28, 0.82, 35.85], [-7.62, 0.82, 35.85], [-4.95, 6.32, 34.49], [-9.91, 3.07, 34.45], [-2.47, 2.8, 34.43], [-7.43, 2.8, 34.43], [-4.95, 2.53, 34.41], [-9.91, 6.3, 34.37], [-2.66, 4.79, 33.01], [-7.24, 4.79, 33.02], [-2.28, 1.28, 32.58], [-7.62, 1.28, 32.58], [-4.95, 2.77, 31.3], [-9.91, 6.1, 31.19], [-2.48, 6.3, 31.14], [-7.42, 6.3, 31.14], [-4.95, 6.54, 31.18], [-9.91, 2.88, 31.27], [-2.58, 4.2, 29.91], [-7.32, 4.2, 29.92], [-2.41, 0.52, 29.04], [-7.49, 0.52, 29.04], [-4.95, 5.99, 28.02], [-9.91, 2.76, 28.27], [-2.48, 2.75, 28.06], [-7.42, 2.75, 28.06], [-4.95, 2.58, 28.2], [-9.91, 5.93, 28.0], [-2.48, 4.46, 26.68], [-7.42, 4.46, 26.68]], "largest_force_eV_per_A": 0.033}, "notes_on_the_results": {"warnings": ["In the slab of Ca₃AsN, the elements' potentials have shifted from the bulk's by amounts that differ by 0.27 eV, and their mean places its edges."]}, "run_times": ["structure search with the learned potential PET-MAD and D3 (102 atoms): 260 s on 16 vCPUs (AMD EPYC).", "r²SCAN+rVV10 potentials and edges of a bulk crystal in our DFT code, 2 runs (2 to 20 atoms): 4 to 7 s each on 16 vCPUs (AMD EPYC).", "HSE06 band edges of a bulk crystal in our DFT code (2 atoms): 7 s on 16 vCPUs (AMD EPYC).", "HSE06 band edges of a bulk crystal in our DFT code (20 atoms): 8 s on 60 vCPUs (AMD EPYC).", "r²SCAN+rVV10 relaxation of a slab in our DFT code, 5 runs (32 to 102 atoms): 32 to 937 s each on 16 vCPUs (Intel Xeon).", "r²SCAN+rVV10 single point of a slab in our DFT code, 5 runs (32 to 102 atoms): 32 to 248 s each on 16 vCPUs (Intel Xeon)."]}